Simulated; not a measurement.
{"formula": "Cs2ZrP2", "space_group": "Ibam", "property": "effective masses", "method": {"name": "r²SCAN+rVV10 without spin–orbit coupling or phonons, as the bare bands' conductivity masses, averaged over each edge's carriers at 300 K", "program": "The DFT code and BoltzTraP2 26.3.1", "known_error": "In our tests against HSE06 with spin–orbit coupling, r²SCAN's mean masses were 8% off for the electrons of 12 semiconductors and 13% off for the holes of nine, which were mostly too light."}, "notes": ["A carrier's mass is the harmonic mean over directions.", "The distance to the next band is the least at one k-point, among the states within 0.1 eV of the edge.", "Coordinates of k are in the reciprocal axes of the conventional cell."], "caution": "The crystal's structure or ground state is in some doubt; see the notes after the results.", "structure": {"cell": {"a": 7.713, "b": 14.147, "c": 6.825}, "sites": [["Cs", "8j", 0.1361, 0.3449, 0], ["Zr", "4a", 0, 0, 0.25], ["P", "8j", 0.1734, 0.0931, 0]], "relaxed_in": "r²SCAN+rVV10", "starting_structure": "a guess, made by putting other elements into another crystal's structure, and relaxing or resizing it with learned potentials"}, "values": {"electron_mass_mₑ": 0.62, "electron_masses_by_direction_mₑ": {"along c": 0.29, "along a": 1.4, "along b": 1.5}, "electron_density_of_states_mass_mₑ": 0.82, "effective_density_of_conduction_states_at_300_K_per_cm3": 1.9e+19, "conduction_bottom_at": "zone-boundary point k = (0, 1, 0)", "distance_to_the_next_conduction_band_eV": 0.04, "hole_mass_mₑ": 0.47, "hole_masses_by_direction_mₑ": {"along c": 0.21, "along b": 0.83, "along a": 2.5}, "hole_density_of_states_mass_mₑ": 0.71, "effective_density_of_valence_states_at_300_K_per_cm3": 1.5e+19, "valence_top_at": "zone-boundary point k = (0, 1, 0)", "distance_to_the_next_valence_band_eV": 0.54}, "ground_state": {"method": "r²SCAN+rVV10", "program": "dft", "energy_above_hull_meV_per_atom": 15, "magnetic_order": "none"}, "notes_on_the_results": {"notes": ["The remaining notes are on the crystal's structure and ground state.", "At its size, the gap in r²SCAN+rVV10 is typically 20 to 40% too narrow, by our tests, and can be under half the real one."]}, "run_times": {"this_property": ["r²SCAN+rVV10 single point with band energies, 6 runs (10 atoms, 72 k-points): from 6 s (bands at 256 k-points) to 28 s (bands at 320 k-points) on 16 vCPUs, summing to 75 s.", "BoltzTraP2, band interpolation and Boltzmann transport (10 atoms, 4 bands, 667 irreducible k-points): 13 s on 4 vCPUs (AMD EPYC).", "Together these used 21 vCPU-minutes."]}}